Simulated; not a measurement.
{"property": "nucleation of a metal on a surface: a small cluster, flat against heaped", "metal": "Ta", "atoms": 4, "substrate": "bare RuAl(110)", "series": ["Ta clusters on bare RuAl(110), by the number of atoms", "Clusters of 4 atoms on bare RuAl(110), by the metal", "Clusters of 4 Ta atoms, by the substrate"], "slab": "The slab was cut from the bulk crystal, with 4 atomic layers. The lowest 2 are held at the bulk's places. Its cell has 64 atoms. In r²SCAN+rVV10 this slab is slightly lower with weak magnetic moments, which may be an artefact of the functional.", "method": "Plane-wave PAW DFT, with a dipole correction, a 3×3 k-mesh and 0.15 eV of Gaussian smearing, from which the energies are extrapolated to none. PBEsol (cutoff 420 eV) chose the structures. r²SCAN+rVV10 (450 eV) and RPBE (420 eV) relaxed those again wherever they give a value, with no wider search. All are on r²SCAN+rVV10's lattice. In the DFT code each final energy had a search for lower electronic states with collinear spins, which doesn't try every magnetic order. There is no spin–orbit, zero-point or thermal term, and no vibrations were calculated. The free atom is in each method's lowest state, which needn't be the real atom's.", "search": "The learned potentials PET-MAD-S v1.6.0 and PET-OMat-S v1.0.0 (with D3) and a third one relaxed 450 random, grown and altered starts, and any that split or came within 4.3 Å of its periodic image was dropped. PBEsol at 420 eV on a 2×2 k-mesh shifted off Γ began to relax 17 of their low structures, and went on with 2, of which 2 had the full settings. A potential also chose some of the relaxations' steps, but every structure here ends on DFT's own forces (at most 0.06 eV/Å, or 0.08 in the other relaxed methods).", "definitions": "A cluster is heaped if an atom sits on top of others, or stands over 1.2 Å above one and clearly further from the slab, so an upright one counts. Any other is called flat, and can be tilted, puckered or even three-dimensional. Either may be a saddle. One under which a bond of the slab has parted counts apart, as reacted. Reactions, alloying and defects weren't searched for. But for their difference, the energies are of the lower of flat and heaped, and a positive binding is a gain.", "known_errors": "This method missed our own marks against measurements. In r²SCAN+rVV10, dimers' binding on metals had a median error of 47% (0.09 eV; always guessing the measured median gives 34%), too strong in 6 of 14, with the right sign in 10 of 11 changes over 0.1 eV. Lone atoms' binding, nearly all on metals, had a median error of 26% (0.53 eV; always guessing the measured median gives 15%), too strong in 21 of 26, with the right sign in 48 of 62 changes over 0.1 eV. Whether the flat cluster of six is the lower gave the observed wetting in 50 of 59 pairs, and wrongly said 'wets' in 9 and 'does not wet' in 0, while guessing that metals alone are wetted gets 50. No nitride, silica or passivated face was among these. A search of twice the effort from another seed, on 25 random pairs of this sort, ended over 0.1 eV lower for 8 of 129 structures and as much higher for 1 (by at most 1.2 eV, or 11% of that one's binding against free atoms). It found 6 forms that the first hadn't, and missed 3. With a denser mesh (and a metal one layer thicker) or a wider sheet, the binding per atom of 12 clusters of four against free atoms moved by at most 0.09 eV (2%). Heaped less flat moved by at most 0.11 eV (10% of its mean size), but for one case whose new search missed the lowest heap, by 2.0 eV.", "doubts": ["Some of these results are doubtful; see the notes after them."], "energies_eV": {"heaped less flat, for the whole cluster (positive if flat is lower)": {"PBEsol": 2.05, "r²SCAN+rVV10": 2.1, "RPBE": 1.64}, "binding per atom, against lone adatoms": {"PBEsol": -0.11, "r²SCAN+rVV10": -0.04, "RPBE": -0.04}, "binding of the last atom, against a lone adatom": {"PBEsol": 0.03, "r²SCAN+rVV10": 0.07, "RPBE": 0.13}, "energy per atom over the bulk metal": {"PBEsol": 0.79, "r²SCAN+rVV10": 0.8, "RPBE": 0.8}, "binding per atom, against free atoms": {"PBEsol": 8.15, "r²SCAN+rVV10": 7.5, "RPBE": 6.68}, "binding against two clusters, of 2 and 2 atoms": {"PBEsol": 0.71, "r²SCAN+rVV10": 0.9, "RPBE": 1.0}}, "agreement_on_the_sign": {"heaped less flat, for the whole cluster (positive if flat is lower)": "all 3 methods agree", "binding per atom, against lone adatoms": "too close to tell, as a value is within 0.04 eV of zero"}, "structures_in_PBEsol": {"surface_cell_ang": [[11.91, 0.0], [-5.95, 8.42]], "flat": {"shape": "planar", "raised_atoms": 0, "distances_between_neighbours_ang": [2.53, 2.58, 2.7, 3.26, 3.34], "each_atom's_nearest_in_the_slab_ang": ["Ru 2.37, Ru 2.39", "Al 2.66, Ru 2.77, Al 2.91", "Ru 2.40, Ru 2.53, Al 2.69", "Ru 2.32, Ru 2.50"], "heights_over_the_clean_slab's_highest_atom_but_H_ang": [1.87, 2.17, 1.99, 1.88], "largest_move_of_a_slab_atom_but_H_ang": 0.19, "bader_charge_e": 0.91, "atoms'_Hirshfeld_moments_muB": [0.0, 0.0, 0.0, 0.0], "moment_of_the_cell_muB": 0.0, "work_function_eV": 3.61, "binding_within_the_cluster_lifted_off_and_frozen_eV": 13.26, "binding_of_that_frozen_cluster_to_the_slab_eV": 19.32, "distance_to_its_periodic_image_ang": 5.3, "atoms_from_its_middle_ang": ["Ta 1.99 -1.66 -0.11", "Ta 0.61 0.64 0.19", "Ta -1.23 -1.16 0.01", "Ta -1.38 2.17 -0.10"], "nearest_slab_atoms_ang": ["Ru -2.67 2.52 -1.99", "Ru 3.44 -1.68 -1.98", "Ru 0.38 -1.67 -1.87", "Ru -2.55 -1.70 -1.92", "Ru 0.40 2.53 -1.82", "Al 1.99 0.46 -2.07", "Al -1.11 0.45 -2.14", "Al 1.86 -3.82 -1.98", "Al -1.08 4.63 -1.92", "Al -1.08 -3.86 -1.96"]}, "heaped": {"shape": "three-dimensional", "raised_atoms": 1, "distances_between_neighbours_ang": [2.57, 2.57, 2.57, 2.76, 2.76, 3.0], "each_atom's_nearest_in_the_slab_ang": ["Ru 2.48, Ru 2.48, Al 2.74", "Ru 4.05", "Ru 2.48, Ru 2.48, Al 2.74", "Ru 2.49, Al 2.70, Al 2.71"], "heights_over_the_clean_slab's_highest_atom_but_H_ang": [1.96, 3.95, 1.96, 2.01], "largest_move_of_a_slab_atom_but_H_ang": 0.16, "bader_charge_e": 0.71, "atoms'_Hirshfeld_moments_muB": [0.0, 0.0, 0.0, 0.0], "moment_of_the_cell_muB": 0.0, "work_function_eV": 3.78, "binding_within_the_cluster_lifted_off_and_frozen_eV": 18.11, "binding_of_that_frozen_cluster_to_the_slab_eV": 12.42, "distance_to_its_periodic_image_ang": 7.6, "atoms_from_its_middle_ang": ["Ta 1.50 -0.73 -0.51", "Ta 0.00 -0.11 1.48", "Ta -1.50 -0.74 -0.51", "Ta 0.00 1.58 -0.46"], "nearest_slab_atoms_ang": ["Ru 0.00 -1.08 -2.45", "Ru 3.00 -1.10 -2.45", "Ru -3.00 -1.10 -2.45", "Ru 0.00 3.10 -2.43", "Al -1.60 1.07 -2.57", "Al 1.60 1.07 -2.58", "Al -1.49 -3.22 -2.45", "Al 1.49 -3.22 -2.44"]}}, "lone_adatom": {"binding_against_the_free_atom_eV": {"PBEsol": 8.25, "r²SCAN+rVV10": 7.54, "RPBE": 6.72}, "in_PBEsol": {"each_atom's_nearest_in_the_slab_ang": ["Ru 2.29, Ru 2.29"], "heights_over_the_clean_slab's_highest_atom_but_H_ang": [1.73], "largest_move_of_a_slab_atom_but_H_ang": 0.1, "bader_charge_e": 0.29, "atoms'_Hirshfeld_moments_muB": [0.0], "moment_of_the_cell_muB": 0.0, "work_function_eV": 4.07}}, "free_atom's_unpaired_electrons": {"PBEsol": 3.0, "r²SCAN+rVV10": 3.0, "RPBE": 3.0}, "bulk_metal_cohesive_energy_eV": {"PBEsol": 8.93, "r²SCAN+rVV10": 8.31, "RPBE": 7.48}, "clean_slab_in_PBEsol": {"work_function_eV": 4.78}, "other_runs": "Those of the lone adatom, the clean slab and the other references are in this pair's record of two atoms, and each smaller cluster's in its own.", "notes_on_the_results": {"doubts": ["The program questioned the state or energy of the clean slab in r²SCAN+rVV10 (lower_energy_magnetic_state).", "The clean slab is magnetic in r²SCAN+rVV10, which may be an artefact, and the energies there include whatever of that magnetism the metal quenches."]}, "run_times": ["relaxations with a learned potential, and not DFT, 5 runs (68 atoms): 1 to 17 s each on one shared H100.", "search for a cluster's structures on the learned potential PET-MAD-S v1.6.0 (68 atoms): 365 s on 8 vCPUs (AMD EPYC).", "search for a cluster's structures on the learned potential PET-OMat-S v1.0.0 (68 atoms): 250 s on 8 vCPUs (AMD EPYC).", "PBEsol points of a first look at a cluster, in the DFT code, 6 runs (68 atoms): 9 to 19 s each on one H100.", "PBEsol points of a first look at a cluster (first steps chosen on PET-MAD-S v1.6.0, corrected to them), in the DFT code, 5 runs (68 atoms): 17 to 27 s each on one H100.", "PBEsol points of a first look at a cluster (first steps chosen on PET-OMat-S v1.0.0, corrected to them), in the DFT code, 6 runs (68 atoms): 16 to 18 s each on one H100.", "PBEsol points that relax a cluster (first steps chosen on PET-OMat-S v1.0.0, corrected to them), in the DFT code (68 atoms): 28 s on one H100.", "PBEsol points that relax a cluster, with the search for lower states (first steps chosen on PET-OMat-S v1.0.0, corrected to them), in the DFT code, 2 runs (68 atoms): 25 to 28 s each on one H100.", "r²SCAN+rVV10 points that relax a cluster, with the search for lower states (first steps chosen on PET-OMat-S v1.0.0, corrected to them), in the DFT code, 2 runs (68 atoms): 43 to 51 s each on one H100.", "RPBE points that relax a cluster, with the search for lower states (first steps chosen on PET-OMat-S v1.0.0, corrected to them), in the DFT code, 2 runs (68 atoms): 27 to 50 s each on one H100.", "PBEsol single points of a cluster lifted off its slab, with the search for lower states, in the DFT code, 2 runs (4 atoms): 9 to 21 s each on one H100."]}